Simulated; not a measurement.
{"title": "Electromigration barriers: the Rh antisite with a vacancy in RhAl", "crystal": {"formula": "RhAl", "structure": "CsCl type", "space group": "Pm-3m (221)", "r²SCAN conventional cell's edges in Å, and its angles": [2.978, 2.978, 2.978, 90.0, 90.0, 90.0]}, "method": "Plane-wave PAW DFT in our DFT code, in a periodic cell of 108 sites, at the perfect crystal's lattice at 0 K, with no spin–orbit coupling or zero-point energy. The learned potential PET-MAD proposed the starting structures, and gives none of the values. Structures and vibrations are r²SCAN's, without spin, with 0.25 eV of Gaussian smearing and k-points about 0.25 Å⁻¹ apart. Energies are single points on an interpolated mesh that is three times as fine, extrapolated from 0.15 eV of smearing to none, each with a search for lower electronic and magnetic states at 0.35 Å⁻¹. PBEsol and RPBE take those structures, scaled to their own volumes of the crystal. The smooth cutoff's middle is 450 eV in r²SCAN and 360 eV in the others. Each energy is corrected to zero pressure, by r²SCAN's stress and bulk modulus. The vibrations of form 2 were run separately, in 4 minutes on an H100, and aren't among its listed runs.", "lab_check": "This method missed its lab check. The main method differed from the measured values of 12 energies of vacancies' formation and migration by 12% on average; 5 elements' activation energies of self-diffusion by 3% on average; 5 elements' diffusion coefficients at high temperatures by a factor of 6.9 on average (all too low); 7 tracers' activation energies in compounds by 27% on average (5 too high); and 4 tracers' diffusion coefficients in compounds by a factor of 110 on average (all too low). Those are in Al, Co, Cu, Mo, MoSi2, Ni2Si, Ni3Al, NiAl, TiAl and W, and we found no firm value for Ru, Rh or Ir. Only the compounds' tracers were outside our limits. Compounds were taken as exactly stoichiometric, though a slight excess of one element can move their energies by more than these misses.", "our_tests": "In r²SCAN, in five or six crystals of high symmetry, cells of over twice the size moved 24 single defects' formation energies by 2% on average (0.13 eV at most), and 10 vacancies' barriers by 2% (0.08 eV). One of those cells' 9 searches for an interstitial missed its lowest form, by 0.2 eV. Denser k-points moved such energies by under 1% on average, and prefactors by up to threefold. A second search, on another potential, repeated 20 of 20 defects' barriers, and VASP's single points differed on 13 by under 1% on average (0.04 eV at most). A search can still miss a lower form or route. ", "about": "As this defect travels it carries 2 Al atoms the other way and 1 Rh atom with it. A migration barrier is the highest saddle of the lowest route found on which the defect advances without end, over the lowest form that has the same atoms, which needn't lie on that route. How much it carries depends on its number too, so the activation energy adds its formation energy, with atoms taken from or given to the bulk. That is an effective energy at 300 °C, with the chemical potentials that the bulk's single defects set at the exact composition. Rates are from classical harmonic transition-state theory, with the forms in equilibrium with each other, and are poor for barriers under about 0.15 eV. All methods use r²SCAN's vibrations of all the free atoms, in which any mode under 1.0 THz counts as that, but for a saddle's unstable one. Diffusion is that of a walk on the listed hops. A hop with no prefactor of its own takes that of r²SCAN's limiting one, and a form with no vibrations of its own takes the entropy of r²SCAN's lowest. The walk's count of parallel paths can be threefold off. The temperatures stand for a working chip, an accelerated test and the hottest step in making its wiring, at zero pressure. The current's force isn't calculated here. Lengths are in Å, volumes in Å³, charges in e and moments in μB. Bader charges are rough, and are left out where the program found their basins unstable.", "search": {"about": "The potential tried hops of near atoms of either element into an empty site, and of two in a chain where one alone fell back. The defect had to stay within about 5 Å across, with at most three further misplaced atoms or empty sites. It sought no saddle over 7 eV. r²SCAN screened the likely hops by single points, and refined the lowest routes by climbing-image elastic bands.", "on the potential": {"forms": 58, "elastic bands": 61}, "in r²SCAN": {"single points": 11, "relaxations": 4, "elastic bands": 2}}, "effective formation energy of its lowest form, eV": {"r²SCAN": 3.6, "PBEsol": 3.41, "RPBE": 3.23, "spread": "0.37 eV, or 11% of their mean size"}, "binding energy of form 1 against its parts far apart (Al vacancy and Rh on Al's site), in eV, positive if bound": {"r²SCAN": -0.2, "PBEsol": -0.19, "RPBE": -0.18}, "supercell": [[8.9356, 8.9356, 0.0], [8.9356, 0.0, 8.9356], [8.9356, -8.9356, 0.0]], "perfect crystal, in r²SCAN": {"Al": {"mean Bader charge": 2.15, "mean Bader volume": 4.8}, "Rh": {"mean Bader charge": -2.15, "mean Bader volume": 21.7}}, "forms, with energies over each method's lowest": [{"form": 1, "energy, eV": {"r²SCAN": 0.0, "PBEsol": 0.0, "RPBE": 0.0}, "in r²SCAN": {"parts": [{"part": "Al vacancy", "neighbours": {"Rh": "2 at 2.57, 6 at 2.59", "Al": "6 at 2.92"}, "neighbours in the perfect cell": {"Rh": "8 at 2.58", "Al": "6 at 2.98"}, "neighbours' mean Bader charges": {"Rh": -1.92, "Al": 2.08}}, {"part": "Rh on Al's site", "neighbours": {"Rh": "2 at 2.63, 6 at 2.65", "Al": "4 at 2.91, 2 at 2.94"}, "Bader charge": -0.37, "Bader volume": 14.9}], "the parts' distances from each other, from an antisite's lattice site": [4.21], "structure": {"elements, in order": "Al52Rh55", "positions": [[4.4156, 1.4302, 1.4892], [13.4058, -7.4578, 4.4593], [13.406, -4.4678, 1.4892], [7.4336, -4.4551, 1.4893], [7.3892, -1.4849, 1.4892], [7.4376, -1.4853, 4.4509], [7.4308, 1.477, 1.4891], [7.434, 1.4744, 4.4507], [16.3817, -7.4465, 7.4462], [7.4498, 4.4644, 1.4892], [16.3865, -4.4723, 4.4656], [16.382, -1.4918, 1.4892], [10.425, -4.5238, 1.4893], [10.4251, -4.4675, 4.4679], [10.4223, -1.491, 1.4892], [10.4238, -1.4869, 4.4655], [10.4363, -1.4915, 7.4547], [10.4239, 1.4904, 1.4892], [10.4244, 1.4899, 4.471], [10.4418, 1.4724, 7.5198], [10.4373, 4.4835, 1.4892], [10.4399, 4.4803, 4.4507], [19.3607, -4.4674, 7.4461], [10.4839, 7.4984, 1.4892], [19.372, -1.4915, 4.4594], [13.409, -4.4629, 4.4744], [13.3995, -4.459, 7.4632], [13.401, -1.4868, 1.4892], [13.3998, -1.4856, 4.4665], [13.4128, -1.4985, 7.4951], [13.4052, 1.4919, 1.4893], [13.401, 1.4905, 4.4655], [13.4056, 1.4778, 7.4547], [13.3991, 4.5249, 1.4892], [13.3995, 4.4766, 4.4508], [13.409, 4.4728, 7.4396], [13.4129, 7.437, 4.4189], [22.3355, -1.4856, 7.4475], [16.3604, -4.4462, 7.4602], [16.3772, -1.4948, 4.4743], [16.3732, -1.4853, 7.4632], [16.4379, 1.4893, 1.4893], [16.3817, 1.4891, 4.4679], [16.3696, 1.4744, 7.4633], [16.3604, 4.4894, 4.4539], [16.3865, 4.4633, 7.4484], [16.3771, 7.4409, 7.4397], [19.3594, -1.4869, 7.4485], [19.3775, 1.4723, 4.3942], [19.36, 1.4898, 7.4431], [19.3755, 4.4802, 7.4633], [22.3367, 1.4904, 7.4486], [-0.042, -0.0423, -0.0313], [2.9682, -2.9928, -0.0064], [3.0097, -0.0313, -0.0467], [3.0098, -0.0315, 3.0251], [3.0209, 3.0207, -0.0315], [5.9422, -5.9666, 0.0058], [5.9619, -2.9833, -0.0023], [5.9619, -2.9833, 2.9807], [5.9714, 0.0104, -0.0064], [5.9713, 0.0105, 2.9848], [5.9545, -0.0016, 5.9657], [5.9662, 2.986, 0.0034], [5.9663, 2.986, 2.975], [5.9554, 5.9588, 0.0026], [8.8996, -5.921, -0.035], [8.8994, -5.921, 3.0134], [8.9451, -2.9636, 0.0059], [8.9452, -2.9636, 2.9726], [8.9367, -2.9785, 5.9558], [8.9455, 0.0003, 0.0063], [8.9455, 0.0003, 2.9721], [8.9371, 0.0014, 5.9462], [8.9388, 2.9754, 0.0034], [8.9388, 2.9754, 2.975], [8.9371, 2.9771, 5.9466], [8.9282, 5.948, 0.0033], [8.9282, 5.948, 2.975], [11.9565, -5.9149, 3.01], [11.9129, -5.9585, 5.9679], [11.9145, -2.9653, 0.0038], [11.9145, -2.9653, 2.9747], [11.9159, -2.9759, 5.9484], [11.9125, 0.0017, 0.0046], [11.9125, 0.0017, 2.9739], [11.9161, -0.0018, 5.9382], [11.9139, 2.9687, 0.0063], [11.9139, 2.9687, 2.9721], [11.9129, 2.9771, 5.9462], [11.9039, 5.9428, 2.9848], [11.9159, 5.9597, 5.9657], [14.8927, -5.9581, 5.9583], [14.891, -2.9768, 2.9759], [14.8897, -2.9755, 5.9494], [14.8795, -0.0003, 0.0038], [14.8795, -0.0003, 2.9747], [14.8901, -0.0017, 5.9484], [14.8777, 2.969, 2.9727], [14.8927, 2.9775, 5.9558], [14.8897, 5.9601, 5.9646], [17.8723, -2.9784, 5.9583], [17.8292, -0.0422, 3.0097], [17.8728, 0.0013, 5.9678], [17.8728, 2.9771, 5.9673], [20.8518, -0.0018, 5.9759], [10.4379, -7.459, 1.4893]]}}}, {"form": 2, "energy, eV": {"r²SCAN": 0.02, "PBEsol": 0.01, "RPBE": 0.01}, "in r²SCAN": {"parts": ["Al vacancy", "Rh on Al's site"], "the parts' distances from each other, from an antisite's lattice site": [5.16], "its vibrations' entropy over form 1's, with thermal expansion, in k": 0.0, "its share of these defects at 300 °C": 0.32}}, {"form": 3, "energy, eV": {"r²SCAN": 0.21, "PBEsol": 0.22, "RPBE": 0.21}, "in r²SCAN": {"parts": ["Al vacancy", "Rh on Al's site"], "the parts' distances from each other, from an antisite's lattice site": [2.98]}}, {"form": 4, "energy, eV": {"r²SCAN": 1.31, "PBEsol": 1.1, "RPBE": 1.13}, "in r²SCAN": {"parts": ["Rh vacancy", "Rh on Al's site", "Rh on Al's site"], "the parts' distances from each other, from an antisite's lattice site": [2.58, 2.58, 4.21]}}], "hops, with energies likewise": [{"hop": 1, "from form": 1, "to form": 4, "moves": ["Rh goes 2.15 Å along about ⟨1-11⟩, from Rh's site to Al's site"], "saddle, eV": {"r²SCAN": 1.77, "PBEsol": 1.63, "RPBE": 1.55}}, {"hop": 2, "from form": 3, "to form": 1, "moves": ["Al goes 2.86 Å along about ⟨010⟩, from Al's site to Al's site"], "saddle, eV": {"r²SCAN": 2.05, "PBEsol": 2.01, "RPBE": 1.82}, "r²SCAN Vineyard prefactor from form 1, THz": 1.6}], "directions": {"in any direction": {"the hops in one period of r²SCAN's route, each in some orientation and sense": [2, 2, 2, 1, 1, 2], "limiting hop": {"r²SCAN": 2, "PBEsol": 2, "RPBE": 2}, "migration barrier, eV": {"r²SCAN": 2.05, "PBEsol": 2.01, "RPBE": 1.82, "spread": "0.23 eV, or 12% of their mean size"}, "activation energy, with its formation, eV": {"r²SCAN": 5.66, "PBEsol": 5.42, "RPBE": 5.06, "spread": "0.60 eV, or 11% of their mean size"}, "r²SCAN migration volume": 6.6, "rates": {"r²SCAN unstable mode, i THz": 5.5, "r²SCAN Vineyard prefactor from form 1, in the fixed cell, THz": 1.6, "prefactor with thermal expansion, as used, THz": 29.0, "log10 of the passages over one such saddle each way, per second, over the number of defects in the lowest form": {"100 °C": {"r²SCAN": -14.3, "PBEsol": -13.7, "RPBE": -11.1, "spread": 3.2}, "300 °C": {"r²SCAN": -4.6, "PBEsol": -4.2, "RPBE": -2.6, "spread": 2.0}, "400 °C": {"r²SCAN": -1.9, "PBEsol": -1.6, "RPBE": -0.2, "spread": 1.7}}}, "log10 of the defect's own diffusion coefficient at 300 °C, in cm²/s": {"r²SCAN": -20.6, "PBEsol": -20.2, "RPBE": -18.6}, "limiting saddle, in r²SCAN": {"moving atoms": [{"element": "Al", "off the straight line": 0.16, "neighbours": {"Rh": "2 at 2.29, 2 at 2.35"}, "Bader charge": 2.04, "Bader volume": 6.4}], "structure": {"elements, in order": "Al52Rh55", "positions": [[4.2836, -0.0521, 1.4893], [13.421, -7.4331, 4.4771], [13.3975, -4.5446, 1.4893], [7.4397, -4.4616, 1.4893], [7.4032, -1.4875, 1.4893], [7.4549, -1.5098, 4.4653], [7.4018, 1.4939, 1.4893], [7.4565, 1.5128, 4.4717], [16.3772, -7.4409, 7.4487], [7.4387, 4.4583, 1.4893], [16.3712, -4.4734, 4.4407], [16.3981, -1.4772, 1.4893], [10.4482, -4.5567, 1.4892], [10.4451, -4.4856, 4.4463], [10.427, -1.4963, 1.4893], [10.4283, -1.4944, 4.4403], [10.3909, -1.5377, 7.3848], [10.4256, 1.4937, 1.4892], [10.4298, 1.4936, 4.4451], [10.3801, 1.5464, 7.4118], [10.4425, 4.5037, 1.4893], [10.4423, 4.4833, 4.4445], [19.3807, -4.4856, 7.4678], [10.5207, 7.5746, 1.4893], [19.3265, -1.5377, 4.5293], [13.4096, -4.4784, 4.4586], [13.4019, -4.4505, 7.4699], [13.4056, -1.4942, 1.4892], [13.4057, -1.4924, 4.4451], [13.4179, -1.5061, 7.4501], [13.4086, 1.4946, 1.4892], [13.4044, 1.4928, 4.4468], [13.421, 1.5025, 7.437], [13.3953, 4.5432, 1.4892], [13.4019, 4.4851, 4.4443], [13.4096, 4.4573, 7.4556], [13.4179, 7.4295, 4.464], [22.3414, -1.4924, 7.469], [16.3654, -4.4582, 7.4749], [16.3755, -1.4983, 4.4688], [16.3905, -1.5098, 7.4488], [16.4462, 1.4806, 1.4893], [16.3772, 1.4947, 4.4655], [16.3921, 1.5128, 7.4425], [16.3654, 4.4774, 4.4392], [16.3712, 4.4622, 7.4734], [16.3755, 7.4373, 7.4454], [19.364, -1.4944, 7.4739], [19.3157, 1.5463, 4.5024], [19.3655, 1.4936, 7.469], [19.3779, 4.4834, 7.4697], [22.3401, 1.4928, 7.4674], [-0.0336, -0.0211, -0.06], [2.9632, -2.9665, -0.0136], [2.8802, -0.0034, -0.3211], [2.8802, -0.0034, 3.2996], [3.0024, 2.9801, -0.0564], [5.9433, -5.9599, 0.0144], [5.9653, -2.9779, -0.0065], [5.9652, -2.9779, 2.985], [6.0336, 0.0056, -0.0828], [6.0336, 0.0056, 3.0613], [5.9618, 0.0007, 5.9821], [5.9764, 2.9846, -0.0135], [5.9764, 2.9846, 2.992], [5.9541, 5.9596, 0.0127], [8.908, -5.9444, -0.0224], [8.908, -5.9443, 3.001], [8.9514, -2.9765, 0.0129], [8.9514, -2.9765, 2.9657], [8.9309, -2.9954, 5.9437], [8.9484, 0.0028, 0.0111], [8.9484, 0.0028, 2.9675], [8.9304, -0.0004, 5.9251], [8.9503, 2.9836, 0.0119], [8.9502, 2.9836, 2.9666], [8.9306, 2.9967, 5.9343], [8.9314, 5.959, 0.0085], [8.9314, 5.9589, 2.97], [11.938, -5.9555, 3.0349], [11.9203, -5.9501, 5.9956], [11.9227, -2.9813, 0.0148], [11.9227, -2.9813, 2.9637], [11.9185, -2.9871, 5.9322], [11.9187, 0.0009, 0.0306], [11.9187, 0.0009, 2.9479], [11.9217, -0.0079, 5.8467], [11.9193, 2.9843, 0.016], [11.9193, 2.9843, 2.9625], [11.9203, 2.9855, 5.9186], [11.8988, 5.9691, 2.9921], [11.9185, 5.9485, 5.9819], [14.8929, -5.9515, 5.9765], [14.8897, -2.976, 2.9658], [14.8917, -2.9824, 5.942], [14.8883, 0.0012, 0.01], [14.8883, 0.0012, 2.9685], [14.8974, 0.0007, 5.932], [14.8789, 2.9757, 2.9641], [14.8929, 2.9841, 5.9376], [14.8917, 5.9532, 5.9721], [17.8665, -2.9954, 5.9704], [17.8376, -0.0211, 3.0385], [17.866, -0.0004, 5.9891], [17.8663, 2.9967, 5.9799], [20.8573, -0.0079, 6.0675], [10.5371, -7.5463, 1.4893]]}}}}, "for reference, copper's vacancy, calculated alike": {"migration barrier, eV": {"r²SCAN": 0.81, "PBEsol": 0.82, "RPBE": 0.69}, "activation energy, with its formation, eV": {"r²SCAN": 1.96, "PBEsol": 2.07, "RPBE": 1.68}}, "run_times": ["r²SCAN relaxation of the crystal, and its stresses in each functional, in our DFT code (2 atoms): 15 s on 16 vCPUs (AMD EPYC).", "r²SCAN relaxation in our DFT code, 5 runs (107 to 108 atoms): 12 to 91 s each on 16 vCPUs (AMD EPYC, Intel Xeon).", "r²SCAN single point, with a search for lower electronic states, in our DFT code, 6 runs (107 to 108 atoms): 20 to 26 s each on one H200.", "PBEsol single point, with a search for lower electronic states, in our DFT code, 7 runs (107 to 108 atoms): 12 to 17 s each on one H200.", "RPBE single point, with a search for lower electronic states, in our DFT code, 7 runs (107 to 108 atoms): 12 to 18 s each on one H200.", "r²SCAN vibrations in our DFT code, 4 runs (107 to 108 atoms): 10 to 309 s each on one H200.", "search for forms and paths on a learned potential (107 atoms): 508 s on 16 vCPUs (AMD EPYC).", "r²SCAN single points on proposed structures in our DFT code, 2 runs (107 atoms): 147 to 178 s each on 16 vCPUs (AMD EPYC).", "r²SCAN climbing-image elastic band in our DFT code, 2 runs (107 atoms): 17 to 20 s each on one H200.", "r²SCAN single point, with a search for lower electronic states, in our DFT code (107 atoms): 25 s on one H100."]}